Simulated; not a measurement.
{"property": "nucleation of a metal on a surface: a small cluster, flat against heaped", "metal": "Pt", "atoms": 5, "substrate": "bare wurtzite ZnO(10-10)", "series": ["Pt clusters on bare wurtzite ZnO(10-10), by the number of atoms", "Clusters of 5 atoms on bare wurtzite ZnO(10-10), by the metal", "Clusters of 5 Pt atoms, by the substrate"], "slab": "The slab was cut from the bulk crystal, with 4 bilayers, of which the lowest 2 are held. Its back is bare and relaxed. Its cell has 128 atoms.", "method": "Plane-wave PAW DFT, with a dipole correction, a 2×2 k-mesh shifted off Γ and 0.03 eV of Gaussian smearing, from which the energies are extrapolated to none. r²SCAN+rVV10 (cutoff 570 eV) chose the structures. PBEsol (510 eV) and rev-vdW-DF2 (510 eV) relaxed those again wherever they give a value, with no wider search. All are on r²SCAN+rVV10's lattice. In the DFT code each final energy had a search for lower electronic states with collinear spins, which doesn't try every magnetic order. There is no spin–orbit, zero-point or thermal term, and no vibrations were calculated. The free atom is in each method's lowest state, which needn't be the real atom's.", "search": "The learned potentials PET-MAD-S v1.6.0 and PET-OMat-S v1.0.0 (with D3) and a third one relaxed 470 random, grown and altered starts, and any that split or came within 4.3 Å of its periodic image was dropped. r²SCAN+rVV10 at 450 eV on a 1×1 k-mesh shifted off Γ began to relax 25 of their low structures, and went on with 6, of which 3 had the full settings. A potential also chose some of the relaxations' steps, but every structure here ends on DFT's own forces (at most 0.06 eV/Å, or 0.08 in the other relaxed methods).", "definitions": "A cluster is heaped if an atom sits on top of others, or stands over 1.2 Å above one and clearly further from the slab, so an upright one counts. Any other is called flat, and can be tilted, puckered or even three-dimensional. Either may be a saddle. One under which a bond of the slab has parted counts apart, as reacted. Reactions, alloying and defects weren't searched for. But for their difference, the energies are of the lower of flat and heaped, and a positive binding is a gain.", "known_errors": "This method missed our own marks against measurements. In r²SCAN+rVV10, dimers' binding on metals had a median error of 47% (0.09 eV; always guessing the measured median gives 34%), too strong in 6 of 14, with the right sign in 10 of 11 changes over 0.1 eV. Lone atoms' binding, nearly all on metals, had a median error of 26% (0.53 eV; always guessing the measured median gives 15%), too strong in 21 of 26, with the right sign in 48 of 62 changes over 0.1 eV. Whether the flat cluster of six is the lower gave the observed wetting in 50 of 59 pairs, and wrongly said 'wets' in 9 and 'does not wet' in 0, while guessing that metals alone are wetted gets 50. No nitride, silica or passivated face was among these. A search of twice the effort from another seed, on 25 random pairs of this sort, ended over 0.1 eV lower for 8 of 129 structures and as much higher for 1 (by at most 1.2 eV, or 11% of that one's binding against free atoms). It found 6 forms that the first hadn't, and missed 3. With a denser mesh (and a metal one layer thicker) or a wider sheet, the binding per atom of 12 clusters of four against free atoms moved by at most 0.09 eV (2%). Heaped less flat moved by at most 0.11 eV (10% of its mean size), but for one case whose new search missed the lowest heap, by 2.0 eV.", "doubts": ["Some of these results are doubtful; see the notes after them."], "note": "Its flat form's atoms differ in height by 1.0 Å, so that form isn't a level layer.", "energies_eV": {"heaped less flat, for the whole cluster (positive if flat is lower)": {"r²SCAN+rVV10": -0.07, "PBEsol": -0.03, "rev-vdW-DF2": -0.08}, "binding per atom, against lone adatoms": {"r²SCAN+rVV10": 1.38, "PBEsol": 1.54, "rev-vdW-DF2": 1.34}, "binding of the last atom, against a lone adatom": {"r²SCAN+rVV10": 1.94, "PBEsol": 2.26, "rev-vdW-DF2": 2.0}, "energy per atom over the bulk metal": {"r²SCAN+rVV10": 1.64, "PBEsol": 1.72, "rev-vdW-DF2": 1.55}, "binding per atom, against free atoms": {"r²SCAN+rVV10": 4.47, "PBEsol": 4.69, "rev-vdW-DF2": 4.35}, "binding against two clusters, of 3 and 2 atoms": {"r²SCAN+rVV10": 2.42, "PBEsol": 2.82, "rev-vdW-DF2": 2.54}}, "agreement_on_the_sign": {"heaped less flat, for the whole cluster (positive if flat is lower)": "too close to tell, as a value is within 0.05 eV of zero", "binding per atom, against lone adatoms": "all 3 methods agree"}, "reacted_over_the_lowest_intact_in_r²SCAN+rVV10_eV": -0.04, "structures_in_r²SCAN+rVV10": {"surface_cell_ang": [[12.9, 0.0], [0.0, 10.39]], "flat": {"shape": "planar", "raised_atoms": 0, "distances_between_neighbours_ang": [2.49, 2.49, 2.5, 2.5, 2.61, 2.61, 2.68], "each_atom's_nearest_in_the_slab_ang": ["O 2.06", "Zn 2.71, Zn 2.86", "O 2.06", "Zn 2.72, Zn 2.86", "O 2.06"], "heights_over_the_clean_slab's_highest_atom_but_H_ang": [1.5, 2.41, 1.43, 2.41, 1.5], "largest_move_of_a_slab_atom_but_H_ang": 0.52, "bader_charge_e": -0.1, "atoms'_Hirshfeld_moments_muB": [0.0, 0.0, 0.0, 0.0, 0.0], "moment_of_the_cell_muB": 0.0, "highest_filled_and_lowest_empty_level_on_the_mesh_from_the_vacuum_eV": [-5.21, -4.52], "binding_within_the_cluster_lifted_off_and_frozen_eV": 14.69, "binding_of_that_frozen_cluster_to_the_slab_eV": 7.6, "distance_to_its_periodic_image_ang": 7.9, "atoms_from_its_middle_ang": ["Pt 2.49 -0.81 -0.35", "Pt -1.34 1.21 0.56", "Pt 0.00 -0.80 -0.42", "Pt 1.34 1.21 0.56", "Pt -2.49 -0.81 -0.35"], "nearest_slab_atoms_ang": ["O -3.27 -2.08 -1.77", "O 3.27 -2.08 -1.77", "O 0.00 -2.19 -1.94", "Zn 3.05 1.25 -1.73", "Zn -3.05 1.25 -1.73", "Zn 0.00 1.42 -1.79", "Zn 1.61 -1.27 -2.80", "Zn -1.61 -1.27 -2.80", "O 1.54 0.67 -2.92", "O -1.54 0.67 -2.92", "Zn -4.88 -1.33 -2.66", "Zn 4.88 -1.33 -2.66"]}, "heaped": {"shape": "three-dimensional", "raised_atoms": 1, "distances_between_neighbours_ang": [2.48, 2.49, 2.51, 2.52, 2.54, 2.58, 2.6], "each_atom's_nearest_in_the_slab_ang": ["O 2.09", "Zn 2.62, Zn 2.98", "Zn 3.50", "O 2.06", "O 2.10"], "heights_over_the_clean_slab's_highest_atom_but_H_ang": [1.53, 2.35, 3.21, 1.44, 1.59], "largest_move_of_a_slab_atom_but_H_ang": 0.49, "bader_charge_e": -0.09, "atoms'_Hirshfeld_moments_muB": [0.0, 0.0, 0.1, -0.2, 0.0], "moment_of_the_cell_muB": 0.0, "highest_filled_and_lowest_empty_level_on_the_mesh_from_the_vacuum_eV": [-5.18, -4.44], "binding_within_the_cluster_lifted_off_and_frozen_eV": 14.98, "binding_of_that_frozen_cluster_to_the_slab_eV": 7.38, "distance_to_its_periodic_image_ang": 7.9, "atoms_from_its_middle_ang": ["Pt 2.49 -0.63 -0.50", "Pt 1.19 1.35 0.33", "Pt -1.15 0.68 1.18", "Pt -0.03 -0.76 -0.58", "Pt -2.50 -0.64 -0.43"], "nearest_slab_atoms_ang": ["O 0.02 -2.04 -2.20", "O 3.27 -1.94 -1.92", "O -3.25 -1.86 -1.98", "Zn 3.09 1.35 -1.96", "Zn -3.10 1.33 -1.95", "Zn 0.04 1.46 -2.02", "Zn 1.65 -1.17 -2.99", "Zn -1.61 -1.16 -2.99", "O 1.58 0.75 -3.13", "O -1.54 0.77 -3.07", "O -0.01 3.37 -2.09"]}, "reacted": {"shape": "three-dimensional", "distances_between_neighbours_ang": [2.51, 2.51, 2.52, 2.54, 2.54, 2.57, 2.81], "each_atom's_nearest_in_the_slab_ang": ["Zn 2.62, Zn 2.66", "O 2.06", "Zn 3.39", "O 2.02", "O 2.09"], "heights_over_the_clean_slab's_highest_atom_but_H_ang": [2.09, 1.55, 3.02, 1.52, 1.59], "slab_bonds_parted": {"O–Zn": 1}, "largest_move_of_a_slab_atom_but_H_ang": 0.94, "bader_charge_e": -0.06, "atoms'_Hirshfeld_moments_muB": [0.7, 0.5, 0.1, 0.3, 0.3], "moment_of_the_cell_muB": 2.0, "highest_filled_and_lowest_empty_level_on_the_mesh_from_the_vacuum_eV": [-5.34, -4.65], "distance_to_its_periodic_image_ang": 6.8, "atoms_from_its_middle_ang": ["Pt -2.02 0.42 0.13", "Pt -0.47 -1.51 -0.40", "Pt 0.63 0.24 1.07", "Pt -0.17 2.11 -0.43", "Pt 2.03 -1.26 -0.37"], "nearest_slab_atoms_ang": ["O -0.55 3.61 -1.73", "O -0.59 -2.84 -1.97", "O 2.72 -2.53 -1.87", "Zn -0.58 0.39 -2.10", "Zn 2.51 0.70 -1.90", "Zn -3.62 0.69 -1.92", "Zn 1.04 -1.98 -2.87", "Zn 1.11 3.29 -2.83", "Zn -2.21 -2.00 -2.86", "O 1.04 -0.02 -3.07", "O 2.62 2.58 -1.96", "O -2.18 -0.05 -3.07", "Zn -2.22 3.28 -2.78"]}}, "lone_adatom": {"binding_against_the_free_atom_eV": {"r²SCAN+rVV10": 3.09, "PBEsol": 3.16, "rev-vdW-DF2": 3.02}, "in_r²SCAN+rVV10": {"each_atom's_nearest_in_the_slab_ang": ["O 1.94"], "heights_over_the_clean_slab's_highest_atom_but_H_ang": [1.5], "largest_move_of_a_slab_atom_but_H_ang": 0.47, "bader_charge_e": -0.06, "atoms'_Hirshfeld_moments_muB": [0.0], "moment_of_the_cell_muB": 0.0, "highest_filled_and_lowest_empty_level_on_the_mesh_from_the_vacuum_eV": [-5.67, -4.11]}}, "free_atom's_unpaired_electrons": {"r²SCAN+rVV10": 2.0, "PBEsol": 2.0, "rev-vdW-DF2": 2.0, "HSE06+D3(BJ)": 2.0}, "bulk_metal_cohesive_energy_eV": {"r²SCAN+rVV10": 6.11, "PBEsol": 6.41, "rev-vdW-DF2": 5.9}, "clean_slab_in_r²SCAN+rVV10": {"band_edges_from_the_vacuum_on_a_2x2_mesh_through_Gamma_eV": [-5.91, -4.65]}, "other_runs": "Those of the lone adatom, the clean slab and the other references are in this pair's record of two atoms, and each smaller cluster's in its own.", "notes_on_the_results": {"doubts": ["The lone adatom is only metastable. A separate search found one that stretches or opens a bond of the surface, and is more strongly bound by 0.49 eV in r²SCAN+rVV10 (14% of its binding).", "With 3 and 4 Pt a reacted structure lies lower in r²SCAN+rVV10, so the intact ones that the energies use are only metastable.", "The program questioned the state or energy of the free atom in PBEsol (fractionally_occupied_shell) and the free atom in rev-vdW-DF2 (fractionally_occupied_shell)."]}, "run_times": ["relaxations with a learned potential, and not DFT, 5 runs (133 atoms): 1 to 15 s each on one shared H100.", "search for a cluster's structures on the learned potential PET-MAD-S v1.6.0 (133 atoms): 385 s on 8 vCPUs (Intel Xeon).", "search for a cluster's structures on the learned potential PET-OMat-S v1.0.0 (133 atoms): 654 s on 8 vCPUs (AMD EPYC).", "r²SCAN+rVV10 points of a first look at a cluster, in the DFT code, 10 runs (133 atoms): 147 to 726 s each on 8 vCPUs (AMD EPYC, AMD EPYC 9755, Intel Xeon).", "r²SCAN+rVV10 points of a first look at a cluster (first steps chosen on PET-MAD-S v1.6.0, corrected to them), in the DFT code, 7 runs (133 atoms): 202 to 597 s each on 8 vCPUs (AMD EPYC, AMD EPYC 9755, Intel Xeon).", "r²SCAN+rVV10 points of a first look at a cluster (first steps chosen on PET-OMat-S v1.0.0, corrected to them), in the DFT code, 8 runs (133 atoms): 273 to 1,189 s each on 8 vCPUs (AMD EPYC 9755, Intel Xeon).", "r²SCAN+rVV10 points that relax a cluster (first steps chosen on PET-OMat-S v1.0.0, corrected to them), in the DFT code, 3 runs (133 atoms): 74 to 1,147 s each on 8 vCPUs (AMD EPYC, AMD EPYC 9755).", "r²SCAN+rVV10 points that relax a cluster (first steps chosen on PET-MAD-S v1.6.0, corrected to them), in the DFT code, 2 runs (133 atoms): 195 to 340 s each on 8 vCPUs (Intel Xeon).", "r²SCAN+rVV10 points that relax a cluster, in the DFT code (133 atoms): 149 s on 8 vCPUs (AMD EPYC).", "r²SCAN+rVV10 points that relax a cluster, with the search for lower states (first steps chosen on PET-OMat-S v1.0.0, corrected to them), in the DFT code (133 atoms): 1,380 s on 16 vCPUs (Intel Xeon).", "r²SCAN+rVV10 points that relax a cluster, with the search for lower states (first steps chosen on PET-MAD-S v1.6.0, corrected to them), in the DFT code, 2 runs (133 atoms): 1,030 to 3,466 s each on 16 vCPUs (Intel Xeon, Intel Xeon 6975P-C).", "PBEsol points that relax a cluster, with the search for lower states (first steps chosen on PET-OMat-S v1.0.0, corrected to them), in the DFT code (133 atoms): 388 s on 16 vCPUs (Intel Xeon).", "rev-vdW-DF2 points that relax a cluster, with the search for lower states (first steps chosen on PET-OMat-S v1.0.0, corrected to them), in the DFT code (133 atoms): 701 s on 16 vCPUs (AMD EPYC 9755).", "r²SCAN+rVV10 single points of a cluster lifted off its slab, with the search for lower states, in the DFT code, 2 runs (5 atoms): 289 to 632 s each on 8 vCPUs (AMD EPYC, Intel Xeon).", "PBEsol points that relax a cluster, with the search for lower states (first steps chosen on PET-MAD-S v1.6.0, corrected to them), in the DFT code (133 atoms): 617 s on 16 vCPUs (Intel Xeon 6975P-C).", "rev-vdW-DF2 points that relax a cluster, with the search for lower states (first steps chosen on PET-MAD-S v1.6.0, corrected to them), in the DFT code (133 atoms): 551 s on 16 vCPUs (Intel Xeon 6975P-C)."]}